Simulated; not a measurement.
{"reaction": "RuHF4 + BH3 → RuH2F3 + BH2F", "what": "Exchange of ligands in the gas: F on Ru changes places with H on the B of BH3.", "about": "One reaction of two uncharged molecules in the gas. The first is a precursor for atomic layer or chemical vapour deposition, a fragment of one or the product of its earlier exchanges, and the other a co-reactant, etchant, by-product or radical that it may meet. Such reactions run where doses overlap, and are only analogues of those on a surface. The reaction was listed by rule, so the same pair may react faster in another way, and its molecules may never have been made. Each is taken as a monomer, though some, such as BH3 and many of Al's, dimerise. Formulas show which atoms are joined, and no multiple bonds.", "method": {"program": "PySCF 2.15.1, in Gaussian basis sets with density fitting. Elements beyond Kr have scalar-relativistic core potentials, and lighter ones no relativity.", "search": "The learned potential OrbMol-v2 searched each molecule's shapes, conformers and spins. It sought the path from random guesses with the bonds half made, and by drawing the free molecules together, and followed each saddle down on both sides. Isomers of one complex are taken to interconvert freely.", "structures": "The lowest few forms of each molecule and the lowest path's saddles were relaxed in ωB97X-D3(BJ), in def2-TZVP with def2-SVP on C and H. So were that path's intermediates, and the reactants' complex and the deepest one where the potential binds them by over 34 kJ/mol, in one whole spin. That functional also gave the harmonic vibrations (by finite differences), the dipoles, the Mayer bond orders and the Hirshfeld charges, whose free atoms are spherical, spin-restricted Hartree–Fock ones. A structure that is marked as repeated is ωB97X-V's instead, as are its vibrations.", "energies": "Single points on those structures in def2-TZVPD, with no counterpoise correction. ωB97M-V is the main method, and each molecule has the spin that is lowest in it. Open shells are unrestricted, and so is a singlet saddle, pair's complex or molecule with a partly filled d shell, where ωB97X-D3(BJ) finds that lower. Those states were tested for stability only in that functional, from which the others start. The d⁰ molecules of Cr, Ru and Os were tested too, unless a doubt says otherwise, but are taken as open shells only where all four functionals prefer that by 8 kJ/mol or more, since exact exchange favours it. Other singlet molecules are restricted and untested. r²SCAN has no exact exchange, and usually puts barriers too low. Spin–orbit coupling is left out, but for the levels of free O, OH and halogen atoms, which are from separate first-order PBE0 runs in our DFT code.", "CCSD(T)": "On restricted Hartree–Fock orbitals with a frozen core, in def2-TZVPP, plus MP2's change on going to def2-QZVPP. It isn't extrapolated to a complete basis. Transition metals' outer s and p shells, and the d shells of Ga to Br and In to I, are correlated in these valence bases with no counterpoise correction, which overbinds their saddles and complexes (by up to 26 kJ/mol, or 39%, in a few tests in MP2).", "thermal_terms": "Ideal gases at 1 bar, of rigid rotors with unscaled harmonic vibrations, each in one conformer. The entropy of modes under about 100 cm⁻¹ is damped by Grimme's formula. All the methods share these terms.", "rates": "Transition-state theory from the free reactants over each saddle, with Eckart's tunnelling. That is in series with their meeting, as hard spheres 5 Å across, and with the products' parting, by detailed balance with such a meeting (or for a single product, with its falling apart at kT/h). They're forward rates, in the limit of high pressure, with any complex in a steady state. An error of 10 kJ/mol changes one eightfold at 300 °C. The shared entropies' error can be tenfold too, and isn't in the spread."}, "known_errors": ["Against measurements on small molecules, ωB97M-V missed three of our five marks. Its reaction enthalpies are off by 7 kJ/mol on average (8%) in 27 cases with no transition metal, which passed, and by 20 (24%) in 14 with one, which missed. Its 16 rates of abstraction are off threefold on average, which passed. Its 12 other rates are off twentyfold, and their changes between like cases by 106%, which missed. The worst are its only two of transition metals: Ti(NMe2)4 with NH3 is ten million times too slow, for no known reason, and Fe(CO)4 with H2, which changes spin, 20,000 times too fast. Its 20 activation energies are off by 7 kJ/mol (42%), which missed. In that order CCSD(T), which lacks that Ti case, is off by 6%, 16%, elevenfold, eightfold and 21%. Four more cases have no calculated rate. Nearly all the rates are of silanes and germanes, and none is of Mo, W, Ru, Rh or Ir, nor of an exchange between centres, a silylation, an addition to an oxo or a transfer of O.", "In 47 random cases with a rate, most of them small, a separate search from other random starts gave one over ten times higher in 1 (2%), by 300,000 times, and over ten times lower in 2.", "DFT refines only the potential's lowest saddle for a stage, unless that fails. "], "caution": "Some of these results are doubtful; see the notes after them.", "molecules": {"RuHF4": {"spin": "quartet", "reacting_bonds": ["Ru–F 1.83 Å, order 0.88"], "charges_e": ["Ru +0.88"], "dipole_D": 0.58, "symmetry_number": 4}, "BH3": {"spin": "singlet", "reacting_bonds": ["B–H 1.20 Å, order 0.98"], "charges_e": ["B +0.18"], "dipole_D": 0.0, "symmetry_number": 6}, "RuH2F3": {"spin": "doublet", "reacting_bonds": ["Ru–H 1.53 Å, order 0.94"], "charges_e": ["Ru +0.71"], "dipole_D": 0.96, "symmetry_number": 1}, "BH2F": {"spin": "singlet", "reacting_bonds": ["B–F 1.32 Å, order 1.21"], "charges_e": ["B +0.26"], "dipole_D": 0.79, "symmetry_number": 2}}, "reaction_enthalpy_at_298_K_kJ_mol": {"ωB97M-V": -64.1, "PW6B95-D3(BJ)": -61.4, "PBE0-D3(BJ)": -48.8, "r²SCAN-D4": -16.7, "CCSD(T)": -58.3, "range": "47.4 kJ/mol, 95% of their mean size", "signs": "agree"}, "of_which_zero_point_kJ_mol": 6.2, "reaction_entropy_at_298_K_J_mol_K": 23.3, "ωB97M-V_reaction_free_energy_at_1_bar_kJ_mol": {"100 °C": -72.7, "200 °C": -74.8, "300 °C": -76.7, "400 °C": -78.5}, "paths": [{"whole_spin": "doublet", "tries": 192, "path": "The lowest found, which DFT didn't confirm whole, so it has no rate. A lower one may exist.", "stages": [{"repeated": "So it was repeated in ωB97X-V, which gave any structure and vibrations here.", "no_barrier": "On the potential the free reactants can fall together into an intermediate with both the old and the new bonds with no barrier. ωB97X-V single points at 21 places on that approach, from +51 to -11 kJ/mol over those molecules in their lowest spins (with the zero of the first run), show none over 4 kJ/mol, though one between two of them wouldn't show, and that functional and basis tend to bind more than ωB97M-V does."}, {"no_saddle_in_DFT": "The potential has one between an intermediate with both the old and the new bonds and the products' complex. DFT converged one from it, but its descents didn't reach those minima.", "electronic_energy_of_the_potentials_saddle_over_the_free_reactants_kJ_mol": {"ωB97M-V": -35.0, "PW6B95-D3(BJ)": -50.4, "PBE0-D3(BJ)": -44.6, "r²SCAN-D4": -40.9, "range": "15.4 kJ/mol, 36% of their mean size", "signs": "agree"}}]}, {"whole_spin": "quartet", "tries": 192, "path": "The lowest found. A lower one may exist.", "stages": [{"no_barrier": "On the potential the free reactants can fall together into an intermediate with both the old and the new bonds with no barrier. ωB97X-D3(BJ) single points at 18 places on that approach, from +4 to -75 kJ/mol over those molecules in their lowest spins, show none over 4 kJ/mol, though one between two of them wouldn't show, and that functional and basis tend to bind more than ωB97M-V does."}, {"repeated": "So it was repeated in ωB97X-V, which gave any structure and vibrations here. ", "saddle_between": "an intermediate with both the old and the new bonds and the products' complex, by descents in DFT", "imaginary_mode_cm-1": "146i", "enthalpy_over_the_free_reactants_at_298_K_kJ_mol": {"ωB97M-V": -42.7, "PW6B95-D3(BJ)": -40.4, "PBE0-D3(BJ)": -34.6, "r²SCAN-D4": -29.3, "CCSD(T)": -38.2, "range": "13.4 kJ/mol, 36% of their mean size", "signs": "agree"}, "of_which_zero_point_kJ_mol": 4.3, "entropy_at_298_K_J_mol_K": -126.0, "parting": ["Ru–F 2.25 Å, order 0.20", "B–H 2.62 Å, order 0.03"], "forming": ["Ru–H 1.68 Å, order 0.79", "B–F 1.37 Å, order 0.92"], "charge_on_the_first_reactants_atoms_e": -0.15, "spin_on_them": 2.74, "structure_Å": "Ru 0.00 0.00 0.00; F 0.04 1.72 -1.46; F -0.44 1.26 1.27; F 0.00 -1.37 1.18; F 0.43 -1.07 -1.43; H 1.56 0.49 0.08; B -1.13 2.27 -1.88; H -1.86 2.69 -1.04; H -1.58 0.05 -0.56; H -1.29 2.29 -3.06"}], "lowest_complexes_found": [{"what": "an intermediate with both the old and the new bonds", "enthalpy_over_the_free_reactants_at_298_K_kJ_mol": {"ωB97M-V": -82.8, "PW6B95-D3(BJ)": -92.3, "PBE0-D3(BJ)": -91.6, "r²SCAN-D4": -95.3, "range": "12.5 kJ/mol, 14% of their mean size", "signs": "agree"}, "entropy_at_298_K_J_mol_K": -146.6, "parting": ["Ru–F 2.04 Å, order 0.39", "B–H 1.35 Å, order 0.52"], "forming": ["Ru–H 1.87 Å, order 0.43", "B–F 1.50 Å, order 0.66"], "other_bonds_between_the_two": ["Ru–B 2.51 Å, order 0.21"], "charge_on_the_first_reactants_atoms_e": 0.1, "spin_on_them": 2.8}, {"what": "the products' complex", "enthalpy_over_the_free_reactants_at_298_K_kJ_mol": {"ωB97M-V": -78.1, "PW6B95-D3(BJ)": -76.7, "PBE0-D3(BJ)": -67.6, "r²SCAN-D4": -57.5, "range": "20.6 kJ/mol, 29% of their mean size", "signs": "agree"}, "entropy_at_298_K_J_mol_K": -145.4, "parting": ["Ru–F 2.05 Å, order 0.38", "B–H 2.91 Å, order 0.00"], "forming": ["Ru–H 1.66 Å, order 0.82", "B–F 1.54 Å, order 0.64"], "other_bonds_between_the_two": ["F–B 1.54 Å, order 0.64"], "charge_on_the_first_reactants_atoms_e": 0.06, "spin_on_them": 2.74}, {"what": "the reactants' complex", "enthalpy_over_the_free_reactants_at_298_K_kJ_mol": {"ωB97M-V": -53.5, "PW6B95-D3(BJ)": -49.5, "PBE0-D3(BJ)": -45.9, "r²SCAN-D4": -12.0, "range": "41.5 kJ/mol, 103% of their mean size", "signs": "agree"}, "entropy_at_298_K_J_mol_K": -113.0, "parting": ["Ru–F 2.22 Å, order 0.18", "B–H 1.28 Å, order 0.67"], "forming": ["Ru–H 3.38 Å, order 0.00", "B–F 1.39 Å, order 0.87"], "charge_on_the_first_reactants_atoms_e": -0.24, "spin_on_them": 2.09}]}], "rates": {"whole_spin": "quartet", "caution": "Some of these results are doubtful; see the notes after them.", "°C": [100, 200, 300, 400], "log10_rate_constant_cm3_per_molecule_and_s": {"ωB97M-V": [-9.2, -9.2, -9.3, -9.5], "PW6B95-D3(BJ)": [-9.2, -9.2, -9.4, -9.6], "PBE0-D3(BJ)": [-9.2, -9.4, -9.7, -10.0], "r²SCAN-D4": [-9.4, -9.8, -10.1, -10.4], "CCSD(T)": [-9.2, -9.3, -9.5, -9.8], "range": [0.2, 0.6, 0.8, 0.9]}, "ωB97M-V_log10_chance_per_collision": [0.0, 0.0, -0.2, -0.4], "ωB97M-V_limited_at_300_°C_by": "the reactants' meeting, so this is only a ceiling, and the need to line up can make the real rate far lower", "ωB97M-V_tunnelling_factor_at_the_highest_saddle": [1.0, 1.0, 1.0, 1.0], "notes_on_the_results": {"caution": ["The doublet path has no rate, and may lie lower."]}}, "doubts": ["Some of these results are doubtful; see the notes after them."], "notes_on_the_results": {"caution": ["No quartet minimum was found for RuH2F3. In ωB97X-D3(BJ) every such start rearranged, the best to a form at least 186 kJ/mol lower, in which a new F–H bond has formed and a ligand has left the Ru. So the values below are for a high-lying doublet, and not for what the pair would really form."], "doubts": ["In ωB97X-D3(BJ) RuH2F3 has a quartet form at least 186 kJ/mol lower, in which a new F–H bond has formed and a ligand has left the Ru, so it may not last.", "DFT didn't confirm the potential's lowest saddle for a stage of the quartet path, so the one given is from its next, which was up to 39 kJ/mol higher.", "The rate is the quartet path's, which the products in their lowest spins can reach only by a change of spin. That crossing wasn't calculated, and can make it far slower, unless they can first form in that spin at little cost.", "Its highest saddle lies below the free reactants in electronic energy, where transition-state theory overstates the rate.", "The doublet path has no rate, and may lie lower."]}, "run_times": ["search over shapes, conformers and spins, with the learned potential OrbMol-v2, 4 runs (4 to 6 atoms): 12 to 28 s each on 4 vCPUs (AMD EPYC).", "ωB97X-D3(BJ) relaxations and vibrations, and single points in four functionals, in PySCF, 2 runs (6 atoms): 1,166 to 3,064 s each on 16 vCPUs (AMD EPYC).", "ωB97X-D3(BJ) relaxations and vibrations, and single points in four functionals, in PySCF, 2 runs (4 atoms): 14 to 30 s each on 4 vCPUs (AMD EPYC).", "search for a reaction's path, with the learned potential OrbMol-v2, 4 runs (10 atoms): 165 to 365 s each on 16 vCPUs (AMD EPYC).", "ωB97X-D3(BJ) single points along a path, and a saddle search from its top, in PySCF (10 atoms): 10,697 s on 8 vCPUs (AMD EPYC).", "ωB97X-V single points along a path, in PySCF (10 atoms): 1,563 s on 32 vCPUs (AMD EPYC).", "ωB97X-D3(BJ) saddle search and vibrations, and single points in four functionals, in PySCF, 2 runs (10 atoms): 4,371 to 8,676 s each on 8 vCPUs (AMD EPYC).", "ωB97X-D3(BJ) single points along a path, in PySCF (10 atoms): 510 s on 8 vCPUs (AMD EPYC).", "ωB97X-V saddle search and vibrations, and single points in four functionals, in PySCF (10 atoms): 6,199 s on 32 vCPUs (AMD EPYC).", "ωB97X-D3(BJ) relaxation of a complex, its vibrations, and single points in four functionals, in PySCF, 3 runs (10 atoms): 737 to 1,643 s each on 8 vCPUs (AMD EPYC).", "CCSD(T) in a triple-zeta basis, and MP2 in that and a quadruple-zeta one, in PySCF, 2 runs (6 to 10 atoms): 1,188 to 3,677 s each on 16 vCPUs (AMD EPYC, Intel Xeon).", "CCSD(T) in a triple-zeta basis, and MP2 in that and a quadruple-zeta one, in PySCF, 2 runs (4 atoms): 5 to 11 s each on 4 vCPUs (AMD EPYC).", "CCSD(T) in a triple-zeta basis, and MP2 in that and a quadruple-zeta one, in PySCF (6 atoms): 1,291 s on 8 vCPUs (AMD EPYC)."]}